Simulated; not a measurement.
{"series": "Adsorption of single atoms on amorphous SiO₂ with 2.1 OSiMe₃ and 2.1 OH per nm²", "what_changes": "the element", "about": "These values are gathered from the members' own records, and the series may have further members that aren't given here. A pair of members is compared in the methods that have both. The methods disagree on it if two put it in opposite orders, each by more than any stated margin, and it's otherwise too close to tell if one is within that margin. Signs are counted likewise. A percentage is null where the mean size is within the margin. Agreement between methods doesn't show that they're right.", "quantities": [{"quantity": "adsorption energy, in eV", "methods_and_checks": ["Plane-wave PAW DFT, with one adsorbate in a periodic slab's cell. A learned potential proposed the poses, r²SCAN+rVV10 relaxed the best, and the other functionals took its lowest structure, which they relaxed again on metals and left as it was elsewhere, so another form may be lower in them. Each value is for the lowest structure found in which the adsorbate stays whole, counted from the clean slab and the free adsorbate, and is negative for binding. A member that reacted in every start, or in effect in its lowest structure, is missing. Reactions weren't searched for and no barrier was calculated, so a member with no remark on a lower product may be only metastable too. Members can also differ in their cell, as each one's coverage shows, and unlike surfaces in their slab's thickness and in how fully they're ended."], "members": [{"member": "H", "note": "0.7 per nm²; no bond to the surface, reaching below the outermost atoms; counted from a metastable form of the clean slab; the search also met a lower product of a reaction, at -0.89 eV in r²SCAN+rVV10; its class is unchecked against measurements", "r²SCAN+rVV10": -0.11, "rev-vdW-DF2": -0.1, "RPBE-D3": -0.05, "HSE06-D3": -0.04, "ωB97M-V": 0.03}, {"member": "N", "note": "0.7 per nm²; N bonded to the surface's Si at 1.77 Å, hydrogen-bonded, with 1 Si–O bond of the slab opened, reaching below the outermost atoms; counted from a metastable form of the clean slab; the search also met a lower product of a reaction, at -3.25 eV in r²SCAN+rVV10; its class is unchecked against measurements; its own record has a doubt", "r²SCAN+rVV10": -1.16, "rev-vdW-DF2": -1.55, "RPBE-D3": -1.42, "HSE06-D3": -1.26, "ωB97M-V": -1.06}, {"member": "O", "note": "0.7 per nm²; O bonded to the surface's Si at 1.68 Å, with 1 Si–O bond of the slab opened, reaching below the outermost atoms; counted from a metastable form of the clean slab; the search also met a lower product of a reaction, at -5.37 eV in r²SCAN+rVV10; its class is unchecked against measurements; its own record has a doubt", "r²SCAN+rVV10": -1.84, "rev-vdW-DF2": -2.2, "RPBE-D3": -1.84, "HSE06-D3": -1.67, "ωB97M-V": -1.75}, {"member": "F", "note": "0.7 per nm²; F bonded to the surface's Si at 1.58 Å, with 1 Si–O bond of the slab opened, reaching below the outermost atoms; counted from a metastable form of the clean slab; the search also met a lower product of a reaction, at -3.28 eV in r²SCAN+rVV10; its class is unchecked against measurements", "r²SCAN+rVV10": -1.78, "rev-vdW-DF2": -1.96, "RPBE-D3": -1.8, "HSE06-D3": -1.49, "ωB97M-V": -1.51}, {"member": "Cl", "note": "0.7 per nm²; hydrogen-bonded, reaching below the outermost atoms; counted from a metastable form of the clean slab; the search also met a lower product of a reaction, at -1.35 eV in r²SCAN+rVV10; its class is unchecked against measurements; its own record has a doubt", "r²SCAN+rVV10": -0.58, "rev-vdW-DF2": -0.65, "RPBE-D3": -0.49, "HSE06-D3": -0.44, "ωB97M-V": -0.17}], "agreement": {"margin": 0.05, "all methods": {"on_each_member's_sign": {"agree": 4, "disagree": 0, "too_close_to_tell": 1}, "on_each_pair's_order": {"agree": 9, "disagree": 0, "too_close_to_tell": 1}}, "rev-vdW-DF2 against r²SCAN+rVV10": {"on_each_member's_sign": {"agree": 5, "disagree": 0}, "on_each_pair's_order": {"agree": 10, "disagree": 0}, "mean_difference": -0.198, "mean_absolute_difference_as_percent_of_the_mean_size": 18.5, "mean_absolute_difference_in_changes_between_members_as_percent_of_their_mean_size": 23.4}, "RPBE-D3 against r²SCAN+rVV10": {"on_each_member's_sign": {"agree": 4, "disagree": 0, "too_close_to_tell": 1}, "on_each_pair's_order": {"agree": 9, "disagree": 0, "too_close_to_tell": 1}, "mean_difference": -0.026, "mean_absolute_difference_as_percent_of_the_mean_size": 7.9, "mean_absolute_difference_in_changes_between_members_as_percent_of_their_mean_size": 16.7}, "HSE06-D3 against r²SCAN+rVV10": {"on_each_member's_sign": {"agree": 4, "disagree": 0, "too_close_to_tell": 1}, "on_each_pair's_order": {"agree": 10, "disagree": 0}, "mean_difference": 0.114, "mean_absolute_difference_as_percent_of_the_mean_size": 14.1, "mean_absolute_difference_in_changes_between_members_as_percent_of_their_mean_size": 18.9}, "ωB97M-V against r²SCAN+rVV10": {"on_each_member's_sign": {"agree": 4, "disagree": 0, "too_close_to_tell": 1}, "on_each_pair's_order": {"agree": 10, "disagree": 0}, "mean_difference": 0.202, "mean_absolute_difference_as_percent_of_the_mean_size": 18.5, "mean_absolute_difference_in_changes_between_members_as_percent_of_their_mean_size": 17.4}}}]}